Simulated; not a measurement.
{"material": "Pm-3m TmAu(100) on R-3m NiCl₂(0001)", "family": "metals on semiconductors and insulators", "design": {"substrate": "NiCl2", "film": "TmAu", "fit": 1}, "method": "One abrupt interface between two stoichiometric slabs in vacuum, at 0 K, with the film strained to the substrate. Indices are on the axes of each space group's standard setting. Each crystal was relaxed beforehand in r²SCAN+rVV10 in VASP. The learned potential PET-MAD ranked its faces and endings, and with D3 chose the arrangement, and but for magnetic metals and some other magnets set the film's thinning and inner displacements and each slab's far face, which DFT holds as they are. r²SCAN+rVV10 in our DFT code (PAW, 480 eV, dipole correction) relaxed up to 6 Å on each side of the interface, and the same atoms of each slab alone, for up to three pairs of endings. The values are those of the pair with the highest work of separation less the cost of its two cuts, which is the potential's less what the bare slabs gain in DFT. Band edges are those of the unstrained bulk crystals in HSE06, plus any spin–orbit shift from r²SCAN in VASP, lined up by the atoms' potentials in each slab's middle, and followed to the interface along any field there.", "check_against_measurements": {"summary": "The barriers were compared with published measurements on 249 pairs, whatever face was measured and with a pair's two barriers related by its measured gap, and were 0.45 eV off for electrons and 0.53 for holes (root mean square), with the largest misses on wide gaps. Their differences between two substrates under one metal beat predicting none, though for electrons only narrowly without the gaps of over 5 eV, but those between two metals on one substrate didn't: they were 0.44 eV off against 0.38, though 70% of those measured at 0.2 eV or more had the right sign. The works were compared with those of 62 pairs, mostly from liquid drops on ceramics or glass and then raised by 28% (the median by which the solid metals' calculated surface energies exceed their liquids' measured surface tensions), and were 0.76 J/m² too high on average, most of all on nitrides, SiC and diamond, and their differences were worse than predicting none (1.04 against 0.54 J/m²). The dipole is unchecked. Where two metals' barriers were calculated to differ by 0.65 eV or more, the measured difference was typically a third of that, so a ranking of metals is the calculation's, and may not hold in real contacts. The 25 electron barriers that were calculated at 0.6 eV or less, with 1.5 eV or more for holes, were 0.5 eV too low on average. About a fifth of the library was added after this comparison: most of its magnets, ordered alloys and semimetals, every crystal of over 24 atoms, and those with Pr, Nd or a noble gas. Eleven electron barriers with those metals, seven of them Cr's, were then 0.77 eV off, or 0.43 without Cr on BN, which was 2.2 eV too low. Three more were stopped unfinished.", "properties": {"electron barrier": {"bar": "missed, with an error in a change of substrate of 0.63 eV, against a bar of 0.40 and 1.31 for predicting no change", "least_change_taken_as_resolved": "0.65 eV"}, "hole barrier": {"bar": "missed, with an error in a change of substrate of 0.80 eV, against a bar of 0.40 and 1.71 for predicting no change", "least_change_taken_as_resolved": "0.8 eV"}}, "failed": {"a barrier's change between two metals on one substrate": "an error of 0.44 eV, against a bar of 0.40 and 0.38 for predicting no change", "work of separation": "an error in a change of 1.04 J/m², against a bar of 0.45 and 0.54 for predicting no change"}}, "known_limit": "Against measurements of liquid metals on crystals with a gap, this method's works of separation did worse than predicting no change. They are those of ideal, clean faces, and can be many times the measured ones, above all on diamond, SiC and nitrides. Where our DFT code holds a lanthanide's 4f shell in the core, it uses pslibrary's PAW files with an added f projector. That projector was set by agreement with VASP, so a repeat in VASP isn't wholly independent. Our DFT code often warns that a k-mesh, which is shifted off Γ, lacks the crystal's symmetry. For 107 bulk crystals with that warning, the HSE06 gaps were within 0.1 eV of VASP's. Its effect on the slabs is untested.", "warnings": ["HSE06 can miss a magnet's gap by over 1 eV. It makes those of iron(III)'s and chromium(III)'s oxides too wide, and those of manganese(II)'s compounds too narrow.", "The 4f electrons of Tm are held in the core, as for a trivalent atom, by pslibrary's PAW files with an added f projector that was set by agreement with VASP.", "Nothing tests how far the two crystals would react in time, or whether this interface could be grown. Other faces, endings or oxygen contents can give very different values."], "caution": "Some of these results are doubtful; see the notes after them.", "substrate": {"formula": "NiCl2", "space_group": "R-3m", "lattice_lengths_A": [3.446, 3.446, 17.095], "face": "(0001)", "cells_in_the_ending": 1, "outer_planes_before_relaxing": "Cl, Ni at 1.3 Å, Cl at 2.6 Å", "on_the_relaxed_bare_face": "each element's outermost atom lies at a depth of 0.0 Å for Cl and 1.3 Å for Ni", "hse06_gap_eV": 4.23, "r2scan_rvv10_gap_without_spin_orbit_coupling_eV": 2.34, "spin_orbit_coupling_included": false, "bare_ionisation_energy_eV": 8.13, "bare_electron_affinity_eV": 3.89}, "film": {"formula": "TmAu", "space_group": "Pm-3m", "lattice_lengths_A": [3.51, 3.51, 3.51], "face": "(100)", "cells_in_the_ending": 1, "outer_planes_before_relaxing": "Tm, Au at 1.8 Å", "on_the_relaxed_bare_face": "each element's outermost atom lies at a depth of 0.0 Å for Tm and 1.5 Å for Au", "note": "The lattice lengths are the unstrained crystal's, and the bare levels the strained film's.", "bare_work_function_eV": 3.66}, "fit": "5 cells of TmAu(100) on 6 of NiCl₂(0001), with [010] along [2-1-10], in 61.7 Å² and 112 atoms; the film is strained by +2.0% and −1.8% in the plane and −0.1% along its normal", "values": {"electron_barrier_eV": 1.16, "hole_barrier_eV": 3.07, "work_of_separation_J_per_m2": 1.6, "shortest_distance_across_A": 2.61, "interface_dipole_eV": -1.4}, "standard_errors": {"work_of_separation_J_per_m2": 0.59, "electron_barrier_eV": 0.02, "hole_barrier_eV": 0.02, "interface_dipole_eV": 0.41, "shortest_distance_across_A": 0.21}, "definitions": {"electron_barrier_eV": "The substrate's conduction edge less the Fermi level.", "hole_barrier_eV": "The Fermi level less the substrate's valence edge.", "work_of_separation_J_per_m2": "The energy to part the interface into two relaxed slabs, with the film still strained.", "shortest_distance_across_A": "The shortest distance between an atom of the substrate and one of the film.", "interface_dipole_eV": "How far joining raises the film's levels against the substrate's, from where a common vacuum level puts them.", "standard_errors": "Rough allowances for tied endings, a field in a slab, charge in r²SCAN's bands or a semimetal's gap on the k-mesh. They aren't statistical, and leave out the method's own error."}, "search": ["the learned potential PET-MAD, with D3's dispersion, relaxed 32 placings of 2 pairs of endings, and has a work of separation of 0.42 J/m² for this one", "NiCl₂ ends, before relaxing and in one cell of its face, in Cl, Ni at 1.3 Å, Cl at 2.6 Å", "TmAu ends, before relaxing and in one cell of its face, in Tm, Au at 1.8 Å", "the potential has no spin, and was given Mg in place of Ni and Y in place of Tm", "in the search, magnetic NiCl₂ kept its bulk's structure throughout"], "other_endings": ["in the same DFT with TmAu ending in Au, Tm at 1.8 Å, which ranks 1.22 J/m² behind: electron barrier 1.20 eV, hole barrier 3.04 eV, dipole −0.58 eV and work of separation 0.43 J/m², with a bare work function of 4.51 eV for TmAu and Au–Cl nearest across (its joined cell's furthest atom, of Au, moved 0.19 Å)", "another pair of endings ties with the first, in this ranking or in the potential's alone, so its values could have come first"], "bonding": "shortest distance across 2.61 Å (Tm–Cl, the film's atom first); contacts within 1.17 times their covalent radii and 0.7 Å of both atoms' shortest: Tm–Cl 16.2 per nm² at 2.61–2.86 Å", "magnetism": ["bulk NiCl₂ is antiferromagnetic, with 1.6 µB on Ni, which came lowest from 4 collinear starts in VASP's r²SCAN before it was relaxed, by 2 meV for each magnetic atom; longer and non-collinear orders weren't tried, and the real crystal's may differ", "in our DFT code's spheres, which differ from VASP's, its magnetic atoms nearest the interface have 1.2 to 1.3 µB on Ni, against 1.6 µB on Ni at the bare face; inside the slab they have 1.6 µB on Ni", "NiCl₂'s cells are counted as magnetic ones, and its slab's moments needn't cancel", "with spins started as in the bulk, the joined cell has −3.6 µB, and its parts 0.0"], "moments_of_the_structures_atoms_bohr_magnetons": [-0.17, -1.59, -0.17, 0.17, 1.59, 0.17, -0.17, -1.59, -0.17, 0.1, 1.2, 0.03, -0.17, -1.59, -0.17, 0.17, 1.59, 0.17, -0.17, -1.59, -0.17, 0.1, 1.2, 0.05, -0.17, -1.59, -0.17, 0.17, 1.59, 0.17, -0.17, -1.59, -0.17, 0.11, 1.21, 0.03, -0.17, -1.59, -0.17, 0.17, 1.59, 0.17, -0.17, -1.59, -0.17, 0.12, 1.26, 0.05, -0.17, -1.59, -0.17, 0.17, 1.59, 0.17, -0.17, -1.59, -0.17, 0.1, 1.18, 0.03, -0.17, -1.59, -0.17, 0.17, 1.59, 0.17, -0.17, -1.59, -0.17, 0.11, 1.3, 0.05, -0.0, -0.0, -0.0, -0.0, -0.0, -0.0, -0.0, -0.0, 0.0, -0.0, 0.0, -0.0, 0.0, 0.0, 0.0, -0.01, -0.0, -0.0, -0.0, -0.0, -0.0, 0.0, -0.0, 0.0, -0.0, -0.0, -0.0, -0.0, -0.0, 0.0, -0.0, -0.0, 0.0, -0.0, 0.0, -0.0, 0.0, 0.0, -0.0, -0.01], "structure": {"cell_A": [[3.446, 0.0, 0.0], [0.0, 17.906, 0.0], [0.0, 0.0, 50.4]], "symbols": "Cl Ni Cl Cl Ni Cl Cl Ni Cl Cl Ni Cl Cl Ni Cl Cl Ni Cl Cl Ni Cl Cl Ni Cl Cl Ni Cl Cl Ni Cl Cl Ni Cl Cl Ni Cl Cl Ni Cl Cl Ni Cl Cl Ni Cl Cl Ni Cl Cl Ni Cl Cl Ni Cl Cl Ni Cl Cl Ni Cl Cl Ni Cl Cl Ni Cl Cl Ni Cl Cl Ni Cl Au Tm Au Tm Au Tm Au Tm Au Tm Au Tm Au Tm Au Tm Au Tm Au Tm Au Tm Au Tm Au Tm Au Tm Au Tm Au Tm Au Tm Au Tm Au Tm Au Tm", "substrate_atoms": 72, "positions_from_the_learned_potential_A": [[0.0, 1.99, 7.67], [-0.0, 0.0, 8.99], [1.72, 0.99, 10.31], [0.0, 0.0, 13.37], [1.72, 0.99, 14.69], [3.45, 1.99, 16.01], [1.72, 0.99, 19.07], [3.45, 1.99, 20.39], [1.72, 2.98, 21.71], [0.0, 1.99, 24.77], [0.0, 0.0, 26.09], [1.72, 0.99, 27.4], [1.72, 4.97, 7.67], [1.72, 2.98, 8.99], [3.45, 3.98, 10.31], [1.72, 2.98, 13.37], [3.45, 3.98, 14.69], [1.72, 4.97, 16.01], [0.0, 3.98, 19.07], [1.72, 4.97, 20.39], [3.45, 5.97, 21.71], [1.72, 4.97, 24.77], [1.72, 2.98, 26.09], [3.45, 3.98, 27.4], [-0.0, 7.96, 7.67], [-0.0, 5.97, 8.99], [1.72, 6.96, 10.31], [0.0, 5.97, 13.37], [1.72, 6.96, 14.69], [3.45, 7.96, 16.01], [1.72, 6.96, 19.07], [-0.0, 7.96, 20.39], [1.72, 8.95, 21.71], [-0.0, 7.96, 24.77], [-0.0, 5.97, 26.09], [1.72, 6.96, 27.4], [1.72, 10.94, 7.67], [1.72, 8.95, 8.99], [3.45, 9.95, 10.31], [1.72, 8.95, 13.37], [3.45, 9.95, 14.69], [1.72, 10.94, 16.01], [-0.0, 9.95, 19.07], [1.72, 10.94, 20.39], [3.45, 11.94, 21.71], [1.72, 10.94, 24.77], [1.72, 8.95, 26.09], [3.45, 9.95, 27.4], [-0.0, 13.93, 7.67], [-0.0, 11.94, 8.99], [1.72, 12.93, 10.31], [-0.0, 11.94, 13.37], [1.72, 12.93, 14.69], [3.45, 13.93, 16.01], [1.72, 12.93, 19.07], [-0.0, 13.93, 20.39], [1.72, 14.92, 21.71], [-0.0, 13.93, 24.77], [-0.0, 11.94, 26.09], [1.72, 12.93, 27.4], [1.72, 16.91, 7.67], [1.72, 14.92, 8.99], [3.45, 15.92, 10.31], [1.72, 14.92, 13.37], [3.45, 15.92, 14.69], [1.72, 16.91, 16.01], [-0.0, 15.92, 19.07], [1.72, 16.91, 20.39], [3.45, 17.91, 21.71], [1.72, 16.91, 24.77], [1.72, 14.92, 26.09], [3.45, 15.92, 27.4], [1.68, 12.16, 42.73], [3.41, 13.95, 41.12], [1.69, 12.16, 39.27], [3.42, 13.95, 37.48], [1.69, 12.16, 35.72], [3.42, 13.96, 33.88], [1.69, 12.21, 31.92], [3.42, 13.93, 30.29], [1.68, 8.58, 42.73], [3.41, 10.37, 41.12], [1.69, 8.58, 39.27], [3.42, 10.37, 37.48], [1.69, 8.58, 35.72], [3.42, 10.38, 33.91], [1.69, 8.51, 32.01], [3.42, 10.33, 30.45], [1.68, 5.0, 42.73], [3.41, 6.78, 41.12], [1.69, 5.0, 39.27], [3.42, 6.79, 37.48], [1.69, 5.0, 35.72], [3.41, 6.78, 33.91], [1.68, 5.12, 31.94], [3.41, 6.84, 30.3], [1.68, 1.42, 42.73], [3.41, 3.2, 41.12], [1.69, 1.42, 39.27], [3.42, 3.2, 37.48], [1.69, 1.41, 35.72], [3.43, 3.2, 33.9], [1.69, 1.38, 31.91], [3.41, 3.28, 30.45], [1.68, 15.74, 42.73], [3.41, 17.53, 41.12], [1.69, 15.74, 39.27], [3.42, 17.53, 37.48], [1.69, 15.74, 35.72], [3.41, 17.53, 33.88], [1.69, 15.75, 31.87], [3.42, 17.55, 30.3]], "relaxed_positions_A": [[0.0, 1.99, 7.67], [0.0, 0.0, 8.99], [1.72, 0.99, 10.31], [0.0, 0.0, 13.37], [1.72, 0.99, 14.69], [3.45, 1.99, 16.01], [1.72, 0.99, 19.07], [3.45, 1.99, 20.39], [1.72, 2.98, 21.71], [0.01, 1.93, 25.05], [-0.08, -0.08, 26.11], [1.8, 0.78, 27.99], [1.72, 4.97, 7.67], [1.72, 2.98, 8.99], [3.45, 3.98, 10.31], [1.72, 2.98, 13.37], [3.45, 3.98, 14.69], [1.72, 4.97, 16.01], [0.0, 3.98, 19.07], [1.72, 4.97, 20.39], [3.45, 5.97, 21.71], [1.74, 4.99, 24.76], [1.73, 3.07, 26.05], [3.45, 3.98, 27.62], [0.0, 7.96, 7.67], [0.0, 5.97, 8.99], [1.72, 6.96, 10.31], [0.0, 5.97, 13.37], [1.72, 6.96, 14.69], [3.45, 7.96, 16.01], [1.72, 6.96, 19.07], [0.0, 7.96, 20.39], [1.72, 8.95, 21.71], [-0.0, 7.92, 25.0], [0.01, 5.86, 25.91], [1.7, 7.05, 27.83], [1.72, 10.94, 7.67], [1.72, 8.95, 8.99], [3.45, 9.95, 10.31], [1.72, 8.95, 13.37], [3.45, 9.95, 14.69], [1.72, 10.94, 16.01], [0.0, 9.95, 19.07], [1.72, 10.94, 20.39], [3.45, 11.94, 21.71], [1.71, 10.84, 24.88], [1.72, 8.93, 26.19], [3.43, 10.08, 27.7], [0.0, 13.93, 7.67], [0.0, 11.94, 8.99], [1.72, 12.93, 10.31], [0.0, 11.94, 13.37], [1.72, 12.93, 14.69], [3.45, 13.93, 16.01], [1.72, 12.93, 19.07], [0.0, 13.93, 20.39], [1.72, 14.92, 21.71], [-0.02, 13.85, 25.04], [-0.01, 11.8, 25.97], [1.71, 13.12, 28.0], [1.72, 16.91, 7.67], [1.72, 14.92, 8.99], [3.45, 15.92, 10.31], [1.72, 14.92, 13.37], [3.45, 15.92, 14.69], [1.72, 16.91, 16.01], [0.0, 15.92, 19.07], [1.72, 16.91, 20.39], [3.45, 17.91, 21.71], [1.64, 16.79, 25.0], [1.7, 14.86, 26.28], [3.44, 15.84, 27.85], [1.69, 12.2, 42.26], [3.42, 13.99, 40.65], [1.7, 12.2, 38.8], [3.43, 13.99, 37.01], [1.7, 12.2, 35.26], [3.43, 14.02, 33.5], [1.7, 12.32, 31.71], [3.43, 14.02, 29.96], [1.69, 8.62, 42.26], [3.42, 10.41, 40.65], [1.7, 8.62, 38.8], [3.43, 10.41, 37.01], [1.7, 8.62, 35.26], [3.42, 10.4, 33.57], [1.7, 8.5, 31.61], [3.42, 10.41, 30.28], [1.69, 5.04, 42.26], [3.42, 6.82, 40.65], [1.7, 5.04, 38.8], [3.43, 6.83, 37.01], [1.7, 5.03, 35.26], [3.42, 6.81, 33.5], [1.7, 5.15, 31.52], [3.42, 6.85, 29.92], [1.69, 1.46, 42.26], [3.42, 3.24, 40.65], [1.7, 1.46, 38.8], [3.43, 3.24, 37.01], [1.7, 1.45, 35.26], [3.43, 3.25, 33.54], [1.7, 1.39, 31.7], [3.41, 3.28, 30.18], [1.69, 15.78, 42.26], [3.42, 17.57, 40.65], [1.7, 15.78, 38.8], [3.43, 17.57, 37.01], [1.7, 15.78, 35.26], [3.43, 17.55, 33.49], [1.72, 15.81, 31.51], [3.46, 17.59, 29.93]], "largest_force_eV_per_A": 0.147}, "notes_on_the_results": {"warnings": ["Relaxation hadn't settled in the joined cell (0.15 eV/Å)."]}, "run_times": ["structure search with the learned potential PET-MAD and D3 (112 atoms): 121 s on 16 vCPUs (AMD EPYC).", "r²SCAN+rVV10 potentials and edges of a bulk crystal in our DFT code (6 atoms): 8 s on 16 vCPUs (AMD EPYC).", "HSE06 band edges of a bulk crystal in our DFT code (6 atoms): 24 s on 16 vCPUs (Intel Xeon).", "r²SCAN+rVV10 relaxation of a slab in our DFT code, 5 runs (72 to 112 atoms): 87 to 4,310 s each on 16 vCPUs (AMD EPYC, Intel Xeon).", "r²SCAN+rVV10 single point of a slab in our DFT code, 2 runs (112 atoms): 600 to 1,379 s each on 60 vCPUs (AMD EPYC, Intel Xeon).", "r²SCAN+rVV10 single point of a slab in our DFT code, 3 runs (40 to 72 atoms): 39 to 206 s each on 16 vCPUs (Intel Xeon).", "r²SCAN+rVV10 relaxation of a slab in our DFT code, 2 runs (40 atoms): 200 to 334 s each on 16 vCPUs (Intel Xeon)."]}